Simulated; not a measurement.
{"reaction": "Ru(EtCp)2 + F → Ru(cyclo[C(CHCH3)CHCHCHCH])(EtCp) + HF", "what": "Abstraction in the gas: F takes H from C.", "abbreviations": {"EtCp": "ethylcyclopentadienyl, C7H9"}, "about": "One reaction of two uncharged molecules in the gas. The first is a precursor for atomic layer or chemical vapour deposition, a fragment of one or the product of its earlier exchanges, and the other a co-reactant, etchant, by-product or radical that it may meet. Such reactions run where doses overlap, and are only analogues of those on a surface. The reaction was listed by rule, so the same pair may react faster in another way, and its molecules may never have been made. Each is taken as a monomer, though some, such as BH3 and many of Al's, dimerise. Formulas show which atoms are joined, and no multiple bonds.", "method": {"program": "PySCF 2.15.1, in Gaussian basis sets with density fitting. Elements beyond Kr have scalar-relativistic core potentials, and lighter ones no relativity.", "search": "The learned potential OrbMol-v2 searched each molecule's shapes, conformers and spins. It sought the path from random guesses with the bonds half made, and by drawing the free molecules together, and followed each saddle down on both sides. Isomers of one complex are taken to interconvert freely.", "structures": "The lowest few forms of each molecule and the lowest path's saddles were relaxed in ωB97X-D3(BJ), in def2-TZVP with def2-SVP on C and H. So were that path's intermediates, and the reactants' complex and the deepest one where the potential binds them by over 34 kJ/mol, in one whole spin. That functional also gave the harmonic vibrations (by finite differences), the dipoles, the Mayer bond orders and the Hirshfeld charges, whose free atoms are spherical, spin-restricted Hartree–Fock ones.", "energies": "Single points on those structures in def2-TZVPD, with no counterpoise correction. ωB97M-V is the main method, and each molecule has the spin that is lowest in it. Open shells are unrestricted, and so is a singlet saddle, pair's complex or molecule with a partly filled d shell, where ωB97X-D3(BJ) finds that lower. Those states were tested for stability only in that functional, from which the others start. The d⁰ molecules of Cr, Ru and Os were tested too, unless a doubt says otherwise, but are taken as open shells only where all four functionals prefer that by 8 kJ/mol or more, since exact exchange favours it. Other singlet molecules are restricted and untested. r²SCAN has no exact exchange, and usually puts barriers too low. Spin–orbit coupling is left out, but for the levels of free O, OH and halogen atoms, which are from separate first-order PBE0 runs in our DFT code.", "thermal_terms": "Ideal gases at 1 bar, of rigid rotors with unscaled harmonic vibrations, each in one conformer. The entropy of modes under about 100 cm⁻¹ is damped by Grimme's formula. All the methods share these terms.", "rates": "Transition-state theory from the free reactants over each saddle, with Eckart's tunnelling. That is in series with their meeting, as hard spheres 5 Å across, and with the products' parting, by detailed balance with such a meeting (or for a single product, with its falling apart at kT/h). They're forward rates, in the limit of high pressure, with any complex in a steady state. An error of 10 kJ/mol changes one eightfold at 300 °C. The shared entropies' error can be tenfold too, and isn't in the spread."}, "known_errors": ["Against measurements on small molecules, ωB97M-V missed three of our five marks. Its reaction enthalpies are off by 7 kJ/mol on average (8%) in 27 cases with no transition metal, which passed, and by 20 (24%) in 14 with one, which missed. Its 16 rates of abstraction are off threefold on average, which passed. Its 12 other rates are off twentyfold, and their changes between like cases by 106%, which missed. The worst are its only two of transition metals: Ti(NMe2)4 with NH3 is ten million times too slow, for no known reason, and Fe(CO)4 with H2, which changes spin, 20,000 times too fast. Its 20 activation energies are off by 7 kJ/mol (42%), which missed. In that order CCSD(T), which lacks that Ti case, is off by 6%, 16%, elevenfold, eightfold and 21%. Four more cases have no calculated rate. Nearly all the rates are of silanes and germanes, and none is of Mo, W, Ru, Rh or Ir, nor of an exchange between centres, a silylation, an addition to an oxo or a transfer of O.", "In 47 random cases with a rate, most of them small, a separate search from other random starts gave one over ten times higher in 1 (2%), by 300,000 times, and over ten times lower in 2.", "DFT refines only the potential's lowest saddle for a stage, unless that fails. "], "molecules": {"Ru(EtCp)2": {"spin": "singlet", "reacting_bonds": ["C–H 1.10 Å, order 0.94"], "charges_e": ["Ru +0.30", "C -0.07"], "dipole_D": 0.2, "symmetry_number": 2}, "F": {"spin": "doublet", "dipole_D": 0.0, "symmetry_number": 1}, "Ru(cyclo[C(CHCH3)CHCHCHCH])(EtCp)": {"spin": "doublet", "charges_e": ["Ru +0.30"], "dipole_D": 0.5, "symmetry_number": 1}, "HF": {"spin": "singlet", "reacting_bonds": ["F–H 0.93 Å, order 0.97"], "charges_e": ["F -0.22"], "dipole_D": 1.9, "symmetry_number": 1}}, "reaction_enthalpy_at_298_K_kJ_mol": {"ωB97M-V": -181.7, "PW6B95-D3(BJ)": -189.7, "PBE0-D3(BJ)": -188.4, "r²SCAN-D4": -203.8, "range": "22.1 kJ/mol, 12% of their mean size", "signs": "agree"}, "of_which_zero_point_kJ_mol": -13.8, "reaction_entropy_at_298_K_J_mol_K": 33.7, "ωB97M-V_reaction_free_energy_at_1_bar_kJ_mol": {"100 °C": -194.2, "200 °C": -197.7, "300 °C": -201.1, "400 °C": -204.6}, "paths": [{"whole_spin": "doublet", "tries": 200, "path": "The lowest that one search found. A lower one may exist.", "another_search": "Those tries were in two searches, of which the other gave a path that DFT didn't confirm whole.", "stages": [{"saddle_between": "the reactants' complex and the products' complex, by descents on the potential, whose saddle is like this one", "imaginary_mode_cm-1": "1473i", "enthalpy_over_the_free_reactants_at_298_K_kJ_mol": {"ωB97M-V": -120.9, "PW6B95-D3(BJ)": -135.6, "PBE0-D3(BJ)": -133.3, "r²SCAN-D4": -171.4, "range": "50.5 kJ/mol, 36% of their mean size", "signs": "agree"}, "of_which_zero_point_kJ_mol": -12.8, "entropy_at_298_K_J_mol_K": -118.5, "parting": ["C–H 1.32 Å, order 0.54"], "forming": ["F–H 1.21 Å, order 0.40"], "other_bonds_between_the_two": ["Ru–F 2.70 Å, order 0.18"], "charge_on_the_first_reactants_atoms_e": 0.32, "spin_on_them": 0.88, "structure_Å": "Ru 0.00 0.00 0.00; C -0.99 0.41 3.48; H -1.24 0.84 4.47; H -1.43 1.04 2.70; H -1.46 -0.59 3.43; C 0.52 0.34 3.29; H 0.99 -0.22 4.12; H 0.93 1.36 3.31; C 0.94 -0.30 1.99; C 0.49 -1.54 1.46; H -0.26 -2.20 1.91; C 1.18 -1.78 0.23; H 1.05 -2.65 -0.42; C 2.09 -0.70 0.01; H 2.76 -0.58 -0.84; C 1.94 0.21 1.09; H 2.44 1.17 1.19; C -2.91 3.25 0.61; H -2.83 4.27 1.01; H -2.99 2.58 1.48; H -3.87 3.19 0.06; C -1.71 2.91 -0.25; H -0.65 2.80 0.53; H -1.42 3.69 -0.97; C -1.59 1.58 -0.77; C -0.63 1.15 -1.77; H 0.01 1.81 -2.34; C -0.78 -0.26 -1.98; H -0.26 -0.85 -2.73; C -1.72 -0.74 -1.01; H -2.06 -1.77 -0.90; C -2.16 0.37 -0.23; H -2.89 0.33 0.57; F 0.31 2.42 1.16"}], "lowest_complexes_found": [{"what": "the products' complex", "enthalpy_over_the_free_reactants_at_298_K_kJ_mol": {"ωB97M-V": -213.7, "PW6B95-D3(BJ)": -220.3, "PBE0-D3(BJ)": -220.2, "r²SCAN-D4": -238.7, "range": "25.0 kJ/mol, 11% of their mean size", "signs": "agree"}, "entropy_at_298_K_J_mol_K": -94.0, "parting": ["C–H 4.50 Å, order 0.00"], "forming": ["F–H 0.95 Å, order 0.90"], "charge_on_the_first_reactants_atoms_e": 0.24, "spin_on_them": 1.0}, {"what": "the reactants' complex", "enthalpy_over_the_free_reactants_at_298_K_kJ_mol": {"ωB97M-V": -169.9, "PW6B95-D3(BJ)": -178.0, "PBE0-D3(BJ)": -165.3, "r²SCAN-D4": -202.6, "range": "37.3 kJ/mol, 21% of their mean size", "signs": "agree"}, "entropy_at_298_K_J_mol_K": -112.3, "parting": ["C–H 1.10 Å, order 0.92"], "forming": ["F–H 2.34 Å, order 0.00"], "other_bonds_between_the_two": ["Ru–F 2.26 Å, order 0.43"], "charge_on_the_first_reactants_atoms_e": 0.4, "spin_on_them": 0.8}]}], "rates": {"caution": "Some of these results are doubtful; see the notes after them.", "°C": [100, 200, 300, 400], "log10_rate_constant_cm3_per_molecule_and_s": {"ωB97M-V": [-9.3, -9.2, -9.2, -9.2], "PW6B95-D3(BJ)": [-9.3, -9.2, -9.2, -9.2], "PBE0-D3(BJ)": [-9.3, -9.2, -9.2, -9.2], "r²SCAN-D4": [-9.3, -9.2, -9.2, -9.2], "range": [0.0, 0.0, 0.0, 0.0]}, "ωB97M-V_log10_chance_per_collision": [0.0, 0.0, 0.0, 0.0], "ωB97M-V_limited_at_300_°C_by": "the reactants' meeting, so this is only a ceiling, and the need to line up can make the real rate far lower", "ωB97M-V_tunnelling_factor_at_the_highest_saddle": [1.0, 1.0, 1.0, 1.0], "notes_on_the_results": {"caution": ["The other search's path has no rate, and may lie lower."]}}, "doubts": ["Some of these results are doubtful; see the notes after them."], "notes_on_the_results": {"doubts": ["Its highest saddle lies below the free reactants in electronic energy, where transition-state theory overstates the rate. No barrier was sought on the way into the complex before it.", "The other search's path has no rate, and may lie lower."]}, "run_times": ["search over shapes, conformers and spins, with the learned potential OrbMol-v2, 2 runs (32 to 33 atoms): 258 to 310 s each on 16 vCPUs (AMD EPYC).", "ωB97X-D3(BJ) relaxations and vibrations, and single points in four functionals, in PySCF, 2 runs (32 to 33 atoms): 4,807 to 10,346 s each on 16 vCPUs (AMD EPYC).", "ωB97X-D3(BJ) relaxations and vibrations, and single points in four functionals, in PySCF, 2 runs (1 to 2 atoms): 7 to 10 s each on 4 vCPUs (AMD EPYC, Intel Xeon).", "search over shapes, conformers and spins, with the learned potential OrbMol-v2 (2 atoms): 12 s on 4 vCPUs (AMD EPYC).", "search for a reaction's path, with the learned potential OrbMol-v2, 2 runs (34 atoms): 1,644 to 3,134 s each on 16 vCPUs (AMD EPYC).", "ωB97X-D3(BJ) saddle search and vibrations, and single points in four functionals, in PySCF (34 atoms): 9,944 s on 16 vCPUs (AMD EPYC).", "ωB97X-D3(BJ) relaxation of a complex, its vibrations, and single points in four functionals, in PySCF, 4 runs (34 atoms): 9,705 to 14,498 s each on 16 vCPUs (AMD EPYC, Intel Xeon).", "ωB97X-D3(BJ) single points along a path, and a saddle search from its top, in PySCF (34 atoms): 32,170 s on 16 vCPUs (AMD EPYC)."]}